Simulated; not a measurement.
{"formula": "MoO(P2O7)", "space_group": "C2/m", "property": "lattice thermal conductivity", "of": {"temperature_K": 600}, "method": {"name": "the phonons' Boltzmann equation with three-phonon, four-phonon and isotope scattering, and wave-like tunnelling between branches, on forces from r²SCAN+rVV10", "program": "The DFT code, phono3py 4.13 and FourPhonon 1.3, with our own scripts for the force constants", "known_error": "Our test against measurement left out runs that failed such a check."}, "notes": ["The crystal is taken as perfectly ordered, and any mixing of its elements on one kind of site, as in a solid solution, would usually lower the conductivity, and greatly if their masses differ widely.", "An element's sites are numbered in the order in which the structure lists them.", "Wavevectors q are in the reciprocal axes of the conventional cell.", "The remaining notes are on the crystal's structure and ground state.", "The gap in r²SCAN+rVV10 is typically 20 to 30% too narrow, by our tests."], "caution": "Some of these results are doubtful; see the notes after them.", "structure": {"cell": {"a": 15.203, "b": 5.151, "c": 6.902, "beta": 102.74}, "sites": [["Mo", "4i", 0.0976, 0, 0.2933], ["P", "4i", 0.3371, 0, 0.9534], ["P", "4i", 0.3421, 0, 0.3881], ["O", "4i", 0.0144, 0, 0.7583], ["O", "4i", 0.2392, 0, 0.8815], ["O", "4i", 0.2428, 0, 0.3633], ["O", "4i", 0.3747, 0, 0.1876], ["O", "8j", 0.1106, 0.2649, 0.1085], ["O", "8j", 0.1111, 0.2623, 0.5003]], "relaxed_in": "r²SCAN+rVV10", "starting_structure": "a guess, made by putting other elements into another crystal's structure, and relaxing or resizing it with learned potentials"}, "values": {"conductivity_W_per_m_K": null}, "ground_state": {"method": "r²SCAN+rVV10", "program": "dft", "energy_above_hull_meV_per_atom": 0, "magnetic_order": "none"}, "notes_on_the_results": {"notes": ["The conductivity isn't settled, since much of the heat would pass by tunnelling between modes, which this method overestimates in a crystal of weakly bound layers, chains or molecules.", "The solution itself came to 2.67 W/(m K), as a mean over directions. That and the figures below may be far off, and count as no values. The force constants were fitted to the forces in 70 randomly displaced supercells, with Born charges found by perturbation theory with r²SCAN.", "By direction, the solution came to 1.09 W/(m K) along a, 3.82 along b and 3.27 along c, and its principal values are 0.93, 3.28 and 3.82. The lowest lies 2° from the normal to b and c. The lowest isn't settled, since much of it is tunnelling between modes, which this method overestimates across weakly bound layers or chains.", "The heat capacity is 2.95 MJ/(m³ K). In displacements as large as classical thermal motion's, the cubic forces are 19% of the harmonic ones. The strongest bonds set that figure, which says little of a loosely held atom. Over all the modes, most of which carry little heat, the phonons' widths are on average 4.5% of their frequencies, and would be 2.8% without four-phonon scattering. Four-phonon collisions make 32% of the scattering of those that carry the heat.", "Half of the heat is carried by phonons below 80 cm⁻¹, and nine tenths below 494, in a spectrum that reaches 1354 and whose widest gap runs from 738 to 849. Half is carried by free paths of over 4.6 nm, in modes that hold 1.7% of the heat capacity. Half is carried by phonons that are faster than 3.1 km/s, and half by those that live longer than 1.5 ps. These medians follow whichever modes still carry the heat, so more scattering can raise them.", "By frequency, in steps of 100 cm⁻¹ from zero, the shares of the heat are 57, 16, 5, 7, 7, 3, 0, 0 and 1%, with 5% above 900. By branch, counted from the lowest at each wavevector, the first 6 carry 17, 20, 17, 3, 3 and 2%, and the other 60 together 38%.", "These are the 8 modes with the largest shares of the heat on this mesh of 378 wavevectors, each with its number of equivalent wavevectors, its frequency, speed and lifetime, and their joint share: branch 3 at q = (0, 0, 1/7), ×2, 60 cm⁻¹, 8.2 km/s, 6.4 ps, 3.2%; branch 3 at q = (1/3, 0, −1/7), ×2, 65 cm⁻¹, 8.0 km/s, 6.2 ps, 3.0%; branch 2 at q = (1/3, 0, 0), ×2, 21 cm⁻¹, 3.1 km/s, 31 ps, 2.4%; branch 3 at q = (0, 1/9, 0), ×2, 57 cm⁻¹, 7.0 km/s, 4.7 ps, 1.8%; branch 2 at q = (1/3, 1/9, 0), ×4, 42 cm⁻¹, 4.4 km/s, 5.8 ps, 1.6%; branch 2 at q = (0, 1/9, 1/7), ×4, 45 cm⁻¹, 4.1 km/s, 6.8 ps, 1.5%; branch 3 at q = (1/3, 0, 0), ×2, 23 cm⁻¹, 3.0 km/s, 21 ps, 1.5%; branch 1 at q = (1/3, 0, 0), ×2, 21 cm⁻¹, 2.6 km/s, 24 ps, 1.3%. The modes nearest Γ also stand for the longer waves that the mesh misses, so their shares, and those of the lowest frequencies, depend on the mesh. The four-phonon rates are sampled at random, so the lifetime and share of a mode that is scattered mostly that way can be far off.", "It would be 48% higher without four-phonon scattering, the same with one isotope of each element, and 2% lower by relaxation times, which treat every collision as resisting the flow. Tunnelling between modes gives 26% of it, or 0.69 W/(m K), which is left out of the shares of the heat above. Our own correction for the longest sound waves, which phono3py's mesh samples poorly, gives 9% of the conductivity. In grains of 100 nm, whose walls scatter every phonon, it is 2.41 W/(m K), or 90% as much. That includes 0.69 W/(m K) of tunnelling, which was calculated again with the walls' scattering added to the modes' widths. Of the heat in those grains, tunnelling aside, half is carried below 96 cm⁻¹ and nine tenths below 501, and the lowest three branches carry 48%. Tunnelling isn't calculated again for the mean values without four-phonon scattering and with one isotope of each element, but is held at 0.69 W/(m K).", "By the fitted force constants, the lowest optical mode at Γ is 76 cm⁻¹, with 75% of its kinetic energy on O (26% on O5 and 13% on O1) and 19% on P (17% on P1); and the lowest mode of the waves that double the cell, at the zone-boundary point q = (1, 0, 0), is 44 cm⁻¹, moving the atoms mostly along b, with 41% of its kinetic energy on O (17% on O6), 37% on Mo and 22% on P (13% on P2). A mode can be low because its atoms are heavy, so these shares needn't show which atom is held most loosely.", "At 600 K its phonons are strongly damped. Heat then also shifts their frequencies, which is left out, and can change the value by a third or more.", "A separate calculation of its harmonic spectrum, by frozen waves, found no imaginary mode at its own wavevectors."]}, "run_times": {"this_property": ["Drawing of randomly displaced supercells: 2 s on 4 vCPUs (AMD EPYC).", "r²SCAN+rVV10 single point, 74 runs: from 6 s (66 atoms, 2×2×2 k-mesh) to 63 s (110 atoms, 12 k-points) on 16 vCPUs, summing to 24 min.", "r²SCAN DFPT permittivity and Born charges with their ground state (22 atoms, 72 k-points, further k-points of its own for the field's response): 1.7 min on 16 vCPUs (AMD EPYC).", "phono3py and FourPhonon, phonon Boltzmann transport with three-phonon scattering and randomly sampled four-phonon processes, after a fit of force constants to given forces (22 atoms, 378 three-phonon q-points): 8.4 min on 16 vCPUs (AMD EPYC).", "Together these used 9.0 vCPU-hours."]}}